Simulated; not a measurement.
{"formula": "La3RuPt", "space_group": "Pnma", "property": "Bader charges", "method": {"name": "r²SCAN, with Bader's analysis of the density", "program": "our DFT code", "known_error": "In our tests on over 100 crystals, our DFT code's and VASP's mean charges of an element differed by 0.01 e in the median, and by about 0.3 e at most, in perchlorates, where our DFT code's match a calculation with all the electrons."}, "notes": ["Sites are numbered by element in the order of the structure's list, and are given only where an element's atoms differ by 0.05 e or more.", "A Bader charge is not an oxidation state: in a salt it's usually smaller, and in an alloy it also counts how the atoms share the space.", "Our own script averages the atoms' charges, and gives any maximum of the density on a bond between two like atoms of a non-metal or metalloid to those atoms.", "Electrons between the atoms, as in an electride, count as an atom's unless the density has a maximum there.", "The values leave out spin–orbit coupling."], "caution": "The crystal's structure or ground state is in some doubt; see the notes after the results.", "structure": {"cell": {"a": 7.701, "b": 4.873, "c": 14.341}, "sites": [["La", "4c", 0.0463, 0.25, 0.1511], ["La", "4c", 0.1873, 0.25, 0.517], ["La", "4c", 0.302, 0.25, 0.8099], ["Ru", "4c", 0.094, 0.25, 0.9405], ["Pt", "4c", 0.4391, 0.25, 0.1448]], "relaxed_in": "r²SCAN", "starting_structure": "a guess, made by putting other elements into another crystal's structure, and relaxing or resizing it with learned potentials"}, "values": {"mean_charges_e": {"La": 1.16, "Ru": -1.52, "Pt": -1.97}, "charges_of_unlike_sites_e": {"La1": 1.14, "La2": 1.31, "La3": 1.05}, "mean_basin_volumes_Å3": {"La": 24.2, "Ru": 26.9, "Pt": 35.0}}, "ground_state": {"method": "r²SCAN", "program": "our DFT code", "energy_above_hull_meV_per_atom": 11, "magnetic_order": "none"}, "notes_on_the_results": {"notes": ["The remaining notes are on the crystal's structure and ground state.", "Learned potentials relaxed some other structures of this formula and put them higher, and DFT didn't calculate them, so one may still be lower."]}, "run_times": {"this_property": ["Our DFT code, r²SCAN single point with Bader charges (20 atoms, 160 k-points): 17 s on 16 vCPUs (AMD EPYC)."]}}